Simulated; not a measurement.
{"formula": "La3YS4", "space_group": "C2/m", "property": "Bader charges", "method": {"name": "r²SCAN, with Bader's analysis of the density", "program": "our DFT code", "known_error": "In our tests on over 100 crystals, our DFT code's and VASP's mean charges of an element differed by 0.01 e in the median, and by about 0.3 e at most, in perchlorates, where our DFT code's match a calculation with all the electrons."}, "notes": ["A Bader charge is not an oxidation state: in a salt it's usually smaller, and in an alloy it also counts how the atoms share the space.", "Our own script averages the atoms' charges, and gives any maximum of the density on a bond between two like atoms of a non-metal or metalloid to those atoms.", "Electrons between the atoms, as in an electride, count as an atom's unless the density has a maximum there."], "structure": {"cell": {"a": 13.63, "b": 4.092, "c": 7.101, "beta": 100.11}, "sites": [["La", "2a", 0, 0, 0], ["La", "4i", 0.2541, 0, 0.7531], ["Y", "2d", 0, 0.5, 0.5], ["S", "4i", 0.1173, 0, 0.3861], ["S", "4i", 0.3783, 0, 0.1398]], "relaxed_in": "r²SCAN", "starting_structure": "a guess, made by putting other elements into another crystal's structure, and relaxing or resizing it with learned potentials"}, "values": {"mean_charges_e": {"La": 1.54, "Y": 1.82, "S": -1.61}, "mean_basin_volumes_Å3": {"La": 22.7, "Y": 15.6, "S": 27.8}}, "ground_state": {"method": "r²SCAN", "program": "our DFT code", "energy_above_hull_meV_per_atom": 7, "magnetic_order": "none"}, "run_times": {"this_property": ["Our DFT code, r²SCAN single point with Bader charges (8 atoms, 432 k-points): 9 s on 16 vCPUs (AMD EPYC)."]}}